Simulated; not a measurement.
{"film": "amorphous InGaZnO₄ of low density (5.24 g/cm³)", "defect": "one Cl in place of an O", "series": "Cl atoms in place of O in amorphous InGaZnO₄ of low density (5.24 g/cm³), from site to site", "method": "Plane-wave PAW DFT in our DFT code, at the one k-point (¼, ¼, ¼) and at the film's own fixed lattice. r²SCAN found the structures, with the middle of a smooth cutoff at 330 eV in the searches and then at 540 eV. HSE06, DD-PBE0 and HISS are single points at those structures, at 510 eV. DD-PBE0 has 1/ε∞ = 0.307 of exact exchange, by the film's calculated ε∞, and HISS is a double range-separated hybrid. An even number of electrons was relaxed without spin, and then tested for a lower magnetic state in r²SCAN, but not in the hybrids. \"HSE06, relaxed\" is no single point, but has each structure converged again in HSE06. At each charge DFT relaxed starting structures about the site. Where a first round of those gave a form of the wanted sort, with an even number of electrons, a learned potential proposed more. The lowest form of that sort was taken, which needn't be the lowest in the cell. Where hops were searched, it then settled, step by step, into any lower minimum that it reaches with its charge kept, either over less than 0.2 eV or, if that minimum is no hop away, by a way no higher than its lowest hop. The film wasn't annealed about it. At +1 it's the ion Cl⁻ at the chosen O's site, or within 2.5 Å of it. At −1, r²SCAN searched for a form that traps two further electrons on metals, of which one lies within 4.2 Å of that site or of the ion. Where there is none, or the level (+1/−1) lies over the conduction edge, it's a shallow donor as far as this search shows, and any such trap is at most metastable. Its starts had the ion at or beside its site, so that form and level are for an ion that has had no time to diffuse away. Parting into a neutral vacancy and a distant ion is often lower, and is estimated apart, where both were calculated. That adds the vacancy's formation energy to that of the added ion that is its cell's lowest in r²SCAN, with no interaction or barrier. Charge 0 wasn't searched, since all three traps of one electron that we tested gave it to the band in a larger cell. A hop moves the defect by over 1.5 Å, or changes which anions are bonded to each other. It keeps its charge all the way, and in r²SCAN has a barrier back of at least 0.15 eV. Ways on which the charge leaves for a band weren't aimed at, and don't count. A move of under 2.5 Å counts only if the ion both loses a metal and gains one. Changing places with an O was hardly searched. A hop may only cross the void that it's in, and leaving that can take several times as much, so the lowest doesn't show how mobile it is. Its hops were aimed at places between the film's atoms. Most leave its own site vacant, though an O may move in. Those by way of a second vacancy, which may be far lower, weren't searched. A hop's barrier is r²SCAN's highest saddle over the start, with no zero-point energy or correction for images. Where it has several, those within 0.1 eV of that one were tested too, and some lower ones, as where its prefactor is large. Its rate adds the waiting time over any of them that lengthens the wait by a quarter or more in some method. An untested one may still be the slowest. A rate is along that one way, and counts no time in any minimum but the start. A hop's end may fall further. A single hop may be undone, so these aren't the activation energies of diffusion. Climbing-image nudged elastic bands (NEBs) ran towards the likeliest neighbouring minima. A saddle was sought at each hump, and any that converged was relaxed down both sides, until saddles, or NEBs with no hump, joined the two ends, or a few rounds had run. The lowest hops found are given, with each sort of end in turn. Rates are from harmonic transition-state theory with quantum modes and no thermal expansion, times Skodje and Truhlar's tunnelling factor for a parabolic barrier. A prefactor is one saddle's rate divided by exp(−barrier/kT), so it includes the zero-point energy, which the barrier leaves out. Every method's rate has r²SCAN's prefactor, in which any other mode within 15 cm⁻¹ of zero counts as 15. The modes are the whole cell's, at the lower cutoff. Structures and charges are r²SCAN's. A way that was still unjoined after a few rounds of NEBs was dropped, unless those put it under every joined hop, in which case more were run. In, Ga and Zn count as bonded to O, F or N within 2.65, 2.35 and 2.5 Å, and to Cl within 0.35 more. Two anions are bonded within 2.1 Å, or 2.3 with Cl. A metal's count of O leaves out an added O₂. Its bond to O is broken or made if it passes that length by 0.15 Å on both sides.", "film's_making": "The film is modelled by 8 cubic, periodic and stoichiometric cells of 168 atoms, with no surface and no hydrogen of their own. A learned potential cooled each from a melt, at 10 K/ps from 1,900 to 700 K, in a swollen box that it then released, which left it less dense, with wider voids. r²SCAN relaxed the cells to zero pressure, though a cube keeps a shear stress of about 1 GPa, and aged them: it put a vacancy (neutral, and +2) or a proton at each O, or a hydride beside each metal atom, relaxed, undid that and relaxed again, and kept any form that was over 0.04 eV lower with no O–O or metal–metal bond. A wider search can still find lower ones. A sputtered or ALD film isn't made so, and its structure may differ.", "known_errors": "At 14 sites of seven such defects in two compositions, r²SCAN's search was repeated with about twice the starts and paths. Two, of F and Cl in an O's place, found lower starts and hadn't ended. Of the others' 14 lowest barriers, eight stayed within 0.05 eV, and six fell, by 3 to 23%, so a lower hop is often missed. Converged again in cells four times as large, in r²SCAN at the lower cutoff, 13 barriers moved by 0.06 eV (root mean square; 4% of their mean), and one of them by about 20%. Another, which moves 26 atoms, didn't converge there. At the same structures, 94 r²SCAN barriers, none of them O₂'s, differed in VASP by 0.05 eV (root mean square; 4% of their mean), and the oxide ion's by 9%. Against the RPA at the same structures, 131 barriers of F, Cl, N₂ and the oxide ion differed by 8% in r²SCAN, 4% in HSE06, 5% in DD-PBE0 and 14% in HISS (root mean squares, over their mean of 1.3 eV). These defects' prefactors weren't tested, and nor was the harmonic approximation.", "lab_check": "We know of no measured barrier or rate that is surely this defect's, so these values are unchecked.", "cell": {"atoms": "In24 Ga24 Zn24 O96", "side_Å": 13.43, "film's_density_g/cm³": 5.24}, "site": "cell 1, site 110 (InGaZn), an O that was chosen at random, apart from its cell's others", "charges": [{"charge": "+1", "start": {"it_is": "a chloride ion", "its_anions": [{"atom": "Cl", "its_metals_(and_how_many_O_each_has)": "Ga at 2.35 Å (4 O), Zn at 2.38 Å (3 O), In at 2.88 Å (4 O)", "Bader_charge_e": -0.66}]}, "search": "18 relaxations at neighbouring places, 5 NEBs and 2 saddles, some of which may be the same", "hops": [{"hop": "Cl moves to another place", "its_move_Å": 4.75, "its_metals": {"kept": "Zn", "lost": "InGa", "gained": "InZn"}, "from_its_site_at_the_start_and_the_end_Å": [0.8, 4.3], "an_O_ends_within_1_Å_of_where_it_was": false, "saddles_on_the_way": 1, "film's_change": {"furthest_move": "Cl by 4.75 Å", "move_over_0.5_Å": "1 Cl, 1 Zn and 1 O", "bonds_broken": "1 In–O and 1 Zn–O"}, "saddle": {"its_unstable_mode_moves_most": "O", "its_anions": [{"atom": "Cl", "its_metals_(and_how_many_O_each_has)": "Zn at 2.31 Å (3 O), Ga at 2.40 Å (3 O), In at 2.88 Å (5 O)", "Bader_charge_e": -0.65}], "moving_O's_metals": "Ga at 1.95 Å (5 O), In at 2.07 Å (4 O), In at 2.21 Å (6 O)", "imaginary_wavenumber_cm⁻¹": 53}, "end": {"it_is": "a chloride ion", "its_anions": [{"atom": "Cl", "its_metals_(and_how_many_O_each_has)": "Zn at 2.44 Å (3 O), Zn at 2.45 Å (3 O), In at 2.83 Å (5 O)", "Bader_charge_e": -0.67}]}, "end_over_the_start_eV": {"r²SCAN": 0.87, "HSE06": 0.85, "DD-PBE0": 0.89, "HISS": 0.92, "HSE06, relaxed": 0.85}, "barrier's_range_across_methods": {"eV": 0.11, "percent_of_their_mean": 8}, "zero-point_change_eV": 0.02, "rates": {"100 °C": {"prefactor_THz": 32.0, "log10_of_the_rate_per_second": {"r²SCAN": -6.3, "HSE06": -5.9, "DD-PBE0": -5.6, "HISS": -4.8, "HSE06, relaxed": -5.8}, "range_in_decades": 1.5}, "250 °C": {"prefactor_THz": 40.0, "log10_of_the_rate_per_second": {"r²SCAN": -0.5, "HSE06": -0.3, "DD-PBE0": 0.0, "HISS": 0.5, "HSE06, relaxed": -0.2}, "range_in_decades": 1.1}, "400 °C": {"prefactor_THz": 45.0, "log10_of_the_rate_per_second": {"r²SCAN": 2.7, "HSE06": 2.9, "DD-PBE0": 3.1, "HISS": 3.5, "HSE06, relaxed": 2.9}, "range_in_decades": 0.8}}}], "notes": ["r²SCAN's search also met a minimum 1.58 eV under the start, with the defect 2.5 Å away and 29 of the atoms moved by over 0.5 Å. That may be a gain of the film's own."]}], "note_on_the_runs": "A run of rough relaxations has up to four, with the time of all and the steps of the longest.", "run_times": ["rough r²SCAN relaxations of a search, in our DFT code, 5 runs (168 atoms): 400 to 2,291 s each on 4 vCPUs (AMD EPYC, Intel Xeon).", "rough r²SCAN bands, with their saddles and descents, in our DFT code, 5 runs (168 atoms): 737 to 3,795 s each on 4 vCPUs (AMD EPYC, Intel Xeon).", "r²SCAN saddle search and single point, in our DFT code (168 atoms): 995 s on 8 vCPUs (Intel Xeon).", "single points in HSE06, DD-PBE0, HISS, with the search for lower states, in our DFT code, 2 runs (168 atoms): 47 to 53 s each on one H100.", "HSE06 saddle search and single point, in our DFT code (168 atoms): 34 s on one H100.", "r²SCAN relaxation and single point, in our DFT code (168 atoms): 767 s on 8 vCPUs (Intel Xeon).", "HSE06 relaxation and single point, in our DFT code (168 atoms): 25 s on one H100.", "the whole cell's rough r²SCAN force constants, by finite differences, in our DFT code, 2 runs (168 atoms): 209 to 221 s each on one H100."]}